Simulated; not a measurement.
{"series": "Ordered monolayers: R = pentafluorophenyl; bare α-Al₂O₃(0001); 2.56 molecules per nm²", "what_changes": "the head", "about": "These values are gathered from the members' own records, and the series may have further members that aren't given here. A pair of members is compared in the methods that have both. The methods disagree on it if two put it in opposite orders, each by more than any stated margin, and it's otherwise too close to tell if one is within that margin. Signs are counted likewise. A percentage is null where the mean size is within the margin. Agreement between methods doesn't show that they're right.", "quantities": [{"quantity": "the energy of the equation, per molecule, in eV", "methods_and_checks": ["Plane-wave PAW DFT in VASP 6.6.1, at 0 K with no vibrations. rev-vdW-DF2 relaxed the structures, and r²SCAN+rVV10, optB88-vdW and BEEF-vdW are single points on those. These calculations missed our marks against measured monolayers, as their changes of work function are off by 69 to 87%, mostly too negative, and their energies are unchecked. A second, harder search of 55 random layers found a packing over 0.1 eV lower for 3 of them, by up to 0.3 eV (16%). It moved their changes of work function, which depend strongly on the packing, by about 0.14 eV (12%) on average, and by up to 1.6 eV."], "members": [{"member": "R–COOH → RCOO* + H*", "rev-vdW-DF2": -2.65, "r²SCAN+rVV10": -2.83, "optB88-vdW": -2.95, "BEEF-vdW": -2.4}, {"member": "R–PO(OH)₂ → RPO₃H* + H*", "note": "Protons moved as it relaxed. In each cell the molecules have given 2 to the face, where by the equation they give 1. The values are of the relaxed structure. One of the face's Al has moved by 2.0 Å under the layer, and the values include that change of the face.", "rev-vdW-DF2": -4.67, "r²SCAN+rVV10": -5.0, "optB88-vdW": -4.96, "BEEF-vdW": -4.34}, {"member": "R–SH → RS* + H*", "rev-vdW-DF2": -1.99, "r²SCAN+rVV10": -2.25, "optB88-vdW": -2.27, "BEEF-vdW": -1.68}], "agreement": {"margin": 0.1, "all methods": {"on_each_member's_sign": {"agree": 3, "disagree": 0}, "on_each_pair's_order": {"agree": 3, "disagree": 0}}, "r²SCAN+rVV10 against rev-vdW-DF2": {"on_each_member's_sign": {"agree": 3, "disagree": 0}, "on_each_pair's_order": {"agree": 3, "disagree": 0}, "mean_difference": -0.257, "mean_absolute_difference_as_percent_of_the_mean_size": 8.3, "mean_absolute_difference_in_changes_between_members_as_percent_of_their_mean_size": 5.6}, "optB88-vdW against rev-vdW-DF2": {"on_each_member's_sign": {"agree": 3, "disagree": 0}, "on_each_pair's_order": {"agree": 3, "disagree": 0}, "mean_difference": -0.29, "mean_absolute_difference_as_percent_of_the_mean_size": 9.3, "mean_absolute_difference_in_changes_between_members_as_percent_of_their_mean_size": 0.7}, "BEEF-vdW against rev-vdW-DF2": {"on_each_member's_sign": {"agree": 3, "disagree": 0}, "on_each_pair's_order": {"agree": 3, "disagree": 0}, "mean_difference": 0.297, "mean_absolute_difference_as_percent_of_the_mean_size": 9.6, "mean_absolute_difference_in_changes_between_members_as_percent_of_their_mean_size": 3.0}}}, {"quantity": "the change of work function, in eV", "methods_and_checks": ["Plane-wave PAW DFT in VASP 6.6.1, at 0 K with no vibrations. rev-vdW-DF2 relaxed the structures, and r²SCAN+rVV10, optB88-vdW and BEEF-vdW are single points on those. These calculations missed our marks against measured monolayers, as their changes of work function are off by 69 to 87%, mostly too negative, and their energies are unchecked. A second, harder search of 55 random layers found a packing over 0.1 eV lower for 3 of them, by up to 0.3 eV (16%). It moved their changes of work function, which depend strongly on the packing, by about 0.14 eV (12%) on average, and by up to 1.6 eV."], "members": [{"member": "R–COOH → RCOO* + H*", "rev-vdW-DF2": 0.11, "r²SCAN+rVV10": 0.13, "optB88-vdW": 0.12, "BEEF-vdW": 0.19}, {"member": "R–PO(OH)₂ → RPO₃H* + H*", "note": "Protons moved as it relaxed. In each cell the molecules have given 2 to the face, where by the equation they give 1. The values are of the relaxed structure. One of the face's Al has moved by 2.0 Å under the layer, and the values include that change of the face.", "rev-vdW-DF2": 1.16, "r²SCAN+rVV10": 1.22, "optB88-vdW": 1.17, "BEEF-vdW": 1.27}, {"member": "R–SH → RS* + H*", "rev-vdW-DF2": 0.6, "r²SCAN+rVV10": 0.65, "optB88-vdW": 0.61, "BEEF-vdW": 0.67}], "agreement": {"margin": 0.3, "all methods": {"on_each_member's_sign": {"agree": 2, "disagree": 0, "too_close_to_tell": 1}, "on_each_pair's_order": {"agree": 3, "disagree": 0}}, "r²SCAN+rVV10 against rev-vdW-DF2": {"on_each_member's_sign": {"agree": 2, "disagree": 0, "too_close_to_tell": 1}, "on_each_pair's_order": {"agree": 3, "disagree": 0}, "mean_difference": 0.0433, "mean_absolute_difference_as_percent_of_the_mean_size": 7.0, "mean_absolute_difference_in_changes_between_members_as_percent_of_their_mean_size": 3.8}, "optB88-vdW against rev-vdW-DF2": {"on_each_member's_sign": {"agree": 2, "disagree": 0, "too_close_to_tell": 1}, "on_each_pair's_order": {"agree": 3, "disagree": 0}, "mean_difference": 0.01, "mean_absolute_difference_as_percent_of_the_mean_size": 1.6, "mean_absolute_difference_in_changes_between_members_as_percent_of_their_mean_size": 0.0}, "BEEF-vdW against rev-vdW-DF2": {"on_each_member's_sign": {"agree": 2, "disagree": 0, "too_close_to_tell": 1}, "on_each_pair's_order": {"agree": 3, "disagree": 0}, "mean_difference": 0.0867, "mean_absolute_difference_as_percent_of_the_mean_size": 13.9, "mean_absolute_difference_in_changes_between_members_as_percent_of_their_mean_size": 3.8}}}]}